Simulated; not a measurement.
{"property": "segregation of a dopant, solute or vacancy to a planar fault", "host": "RuAl", "host_structure": "B2", "fault": "top of the slip by [0 0 1] on (1 1 0)", "guest": "Ti on a site of Ru", "series": ["Guests on sites of Ru at the top of the slip by [0 0 1] on (1 1 0) in B2 RuAl"], "definition": "A segregation energy is that of the cell with the guest at a site, less that with it at the reference, 9.5 Å from the fault's middle. A negative one means that the fault binds the guest. The crystal has slipped by 0.50 of the vector, where its energy is highest, so a negative one lowers the barrier to slip.", "method": "r²SCAN, with plane waves and PAW, in a fixed periodic cell of 120 sites, in which the faults lie 21 Å apart and the guest 8.4 Å from its images. The learned potential PET-MAD, which knows no charge, relaxed 15 starts, with the guest or its neighbours pushed off each site. r²SCAN relaxed every atom, from each ideal site, keeping each start's symmetry, with each atomic plane's centre held sideways. The plane waves faded out smoothly about a cutoff of 450 eV, with Gaussian smearing of 0.2 eV, and energies are taken to zero width. It was relaxed on 3×3×1 k-points, and its energy is on 9×8×3. The DFT code's search for lower electronic states ran on each final structure, on the coarser mesh, and included magnetic ones. PBEsol and RPBE repeated the main sites as single points on r²SCAN's structures, at 360 and 360 eV. The structures were scaled by 0.998 for PBEsol and 1.013 for RPBE, which brings the pure host to that functional's own volume. There is no spin–orbit coupling, and no vibration or temperature. Neighbours are listed out to 3.15 Å, or to 1.22 times the nearest one's distance if that is more.", "known_errors": "These segregation energies haven't been checked against measurements. Wider or longer cells, or denser k-meshes, moved the energies of ten substitutional solutes in nonmagnetic elemental metals by 0.005 eV (5%) on average, and at most by 0.02. Larger cells weren't tried in compounds. A search with three times the starts and no symmetry changed one of 13 cases drawn at random, none of them an interstitial, by over 0.01 eV. That was Ni in TiN, by 0.06, which can leave its site in several directions. A metal's expansion is an estimate, corrected by the finer mesh's stress and a guessed stiffness, and can differ by 0.05 Å from its relaxed structure's.", "doubts": ["Some of these results are doubtful; see the notes after them."], "segregation_energy_on_the_site_nearest_the_fault's_middle_eV": {"r2SCAN": 0.008, "PBEsol": -0.243, "RPBE": -0.165}, "agreement": "A method is within 0.01 of zero, so the sign is unsure. They span 0.251, or 181% of their mean size.", "lowest_site_near_the_fault": {"height_ang": -5.26, "segregation_energy_eV": {"r2SCAN": -0.105, "PBEsol": -0.117, "RPBE": -0.103}}, "sites": [{"height_ang": -0.91, "segregation_energy_eV": {"r2SCAN": 0.008, "PBEsol": -0.243, "RPBE": -0.165}, "r2SCAN": {"without_the_guest": {"neighbours_ang": "1 Al at 2.441, 4 Al at 2.602, 2 Al at 2.675, 2 Ru at 2.983, 2 Ru at 3.102", "bader_charge_e": -1.7, "moment_muB": 0.39}, "neighbours_ang": "1 Al at 2.583, 4 Al at 2.736, 2 Al at 2.771, 1 Ru at 2.831, 1 Ru at 2.840, 2 Ru at 3.007", "move_off_the_site_ang": 0.01, "bader_charge_e": 1.24, "moment_muB": -0.03, "segregation_on_the_coarser_mesh_eV": 0.029}}, {"height_ang": -3.19, "segregation_energy_eV": {"r2SCAN": 0.323, "PBEsol": 0.191, "RPBE": 0.212}, "r2SCAN": {"without_the_guest": {"neighbours_ang": "2 Al at 2.470, 6 Al at 2.583, 2 Ru at 2.954, 2 Ru at 2.983, 2 Ru at 3.102", "bader_charge_e": -2.39, "moment_muB": 0.03}, "neighbours_ang": "2 Ru at 2.575, 2 Al at 2.636, 2 Al at 2.715, 4 Al at 2.725, 1 Ru at 2.897, 1 Ru at 2.912", "move_off_the_site_ang": 0.25, "bader_charge_e": 1.21, "moment_muB": 0.0, "segregation_on_the_coarser_mesh_eV": 0.336}}, {"height_ang": -5.26, "segregation_energy_eV": {"r2SCAN": -0.105, "PBEsol": -0.117, "RPBE": -0.103}, "r2SCAN": {"without_the_guest": {"neighbours_ang": "6 Al at 2.585, 2 Al at 2.595, 2 Ru at 2.954, 2 Ru at 2.983, 2 Ru at 3.007", "bader_charge_e": -2.11, "moment_muB": -0.01}, "neighbours_ang": "2 Al at 2.734, 4 Al at 2.741, 2 Ru at 2.762, 2 Al at 2.785, 2 Ru at 2.815, 2 Ru at 2.957", "move_off_the_site_ang": 0.07, "bader_charge_e": 1.27, "moment_muB": -0.03, "segregation_on_the_coarser_mesh_eV": -0.096}}, {"height_ang": -7.4, "segregation_energy_eV": {"r2SCAN": 0.029}, "r2SCAN": {"without_the_guest": {"neighbours_ang": "4 Al at 2.580, 4 Al at 2.584, 2 Ru at 2.969, 2 Ru at 2.983, 2 Ru at 3.007", "bader_charge_e": -2.14, "moment_muB": -0.01}, "neighbours_ang": "2 Al at 2.719, 4 Al at 2.737, 2 Al at 2.761, 2 Ru at 2.786, 2 Ru at 2.814, 2 Ru at 2.945", "move_off_the_site_ang": 0.06, "bader_charge_e": 1.25, "moment_muB": 0.02, "segregation_on_the_coarser_mesh_eV": 0.003}}, {"height_ang": -9.49, "role": "the reference", "stands_at_eV": 0.0, "r2SCAN": {"without_the_guest": {"neighbours_ang": "6 Al at 2.583, 2 Al at 2.592, 2 Ru at 2.969, 2 Ru at 2.983, 2 Ru at 2.992", "bader_charge_e": -2.1, "moment_muB": 0.01}, "neighbours_ang": "2 Al at 2.726, 4 Al at 2.734, 2 Al at 2.766, 2 Ru at 2.772, 1 Ru at 2.819, 1 Ru at 2.830, 2 Ru at 2.944", "move_off_the_site_ang": 0.07, "bader_charge_e": 1.26, "moment_muB": 0.0}}], "clean_fault_r2SCAN": {"energy_mJ_per_m2": 1130, "expansion_along_the_normal_ang": 0.31, "volume_for_each_site_ang3": 13.47}, "perfect_crystal_r2SCAN": {"space_group": "Pm-3m (221)", "unstrained_cell_to_which_the_indices_refer": {"a_ang": 2.983, "b_ang": 2.983, "c_ang": 2.983, "alpha": 90.0, "beta": 90.0, "gamma": 90.0}, "bulk_modulus_at_fixed_shape_and_sites_GPa": 220}, "structures_r2SCAN": {"about": "The atoms are those nearest the guest, in Å from it, with z along the fault's normal.", "cell_ang": [[0.0, 8.438, 0.0], [-8.95, 0.0, 0.0], [-1.492, 0.0, 21.407]], "at_a_height_of_-0.91_ang": ["Ti 0.000 0.000 0.000", "Al -0.005 0.000 2.583", "Al 1.570 -2.221 -0.290", "Al 1.570 2.221 -0.290", "Al -1.575 -2.220 -0.290", "Al -1.575 2.220 -0.290", "Al 1.547 0.000 -2.299", "Al -1.554 0.000 -2.295", "Ru 2.831 0.000 -0.001", "Ru -2.840 0.000 0.003", "Ru -0.002 -2.053 -2.198", "Ru -0.002 2.053 -2.198", "Ru 1.506 -2.078 2.152", "Ru 1.506 2.078 2.152", "Ru -1.511 -2.078 2.152", "Ru -1.511 2.078 2.152", "Al 2.997 0.000 2.448", "Al -2.999 0.000 2.451", "Ru -0.001 4.219 0.008", "Ru 2.988 -2.110 -2.274", "Ru 2.988 2.110 -2.274", "Ru -2.991 -2.112 -2.276", "Ru -2.991 2.112 -2.276", "Ru -0.004 0.000 -4.335", "Ru 1.515 0.000 4.464", "Ru -1.519 0.000 4.466"], "at_the_reference": ["Ti 0.000 0.000 0.000", "Al -1.592 0.000 2.211", "Al 1.598 0.000 2.209", "Al -1.569 -2.236 -0.098", "Al -1.569 2.236 -0.098", "Al 1.575 -2.234 -0.098", "Al 1.575 2.234 -0.098", "Al -1.547 0.000 -2.291", "Al 1.553 0.000 -2.289", "Ru 0.003 -1.996 1.923", "Ru 0.003 1.996 1.923", "Ru -2.818 0.000 -0.062", "Ru 2.829 0.000 -0.063", "Ru 0.003 -2.043 -2.120", "Ru 0.003 2.043 -2.120", "Ru -2.984 -2.113 2.021", "Ru -2.984 2.113 2.021", "Ru 2.990 -2.113 2.021", "Ru 2.990 2.113 2.021", "Ru 0.004 0.000 4.186", "Ru 0.004 4.219 -0.064", "Ru -2.986 -2.107 -2.201", "Ru -2.986 2.107 -2.201", "Ru 2.992 -2.108 -2.201", "Ru 2.992 2.108 -2.201", "Ru 0.003 0.000 -4.301"]}, "notes_on_the_results": {"doubts": ["The two farthest sites differ by 0.029 eV, or 9% of the largest energy near the fault, so the reference is that uncertain.", "r²SCAN gave the host's atoms moments of up to 0.39 μB, though it isn't a magnet, and magnetised the fault even without a guest. It tends to overstate metals' magnetism.", "This is the straight path's top. Without a guest, a path that relaxes sideways is 9% lower in r²SCAN."]}, "run_times": ["r²SCAN relaxation of the perfect crystal, in the DFT code (2 atoms): 15 s on 8 vCPUs (AMD EPYC).", "r²SCAN single points of the perfect crystal, in the DFT code (20 atoms): 61 s on 8 vCPUs (AMD EPYC).", "r²SCAN relaxations and single points along a slip, in the DFT code (20 atoms): 681 s on 16 vCPUs (AMD EPYC).", "a search of a guest's sites and forms on the learned potential PET-MAD (120 atoms): 51 s on 16 vCPUs (AMD EPYC).", "r²SCAN runs of the wide cell without a guest, in the DFT code, 2 runs (120 atoms): 298 to 501 s each on 16 vCPUs (Intel Xeon).", "r²SCAN relaxation and single point of a guest at one site, in the DFT code, 5 runs (120 atoms): 1,883 to 5,984 s each on 32 vCPUs (AMD EPYC, AMD EPYC 9755, Intel Xeon).", "PBEsol search for the perfect crystal's volume, in the DFT code (2 atoms): 6 s on 8 vCPUs (AMD EPYC).", "PBEsol single points on r²SCAN's structures, in the DFT code, 4 runs (120 atoms): 27 to 29 s each on one H100.", "RPBE search for the perfect crystal's volume, in the DFT code (2 atoms): 9 s on 8 vCPUs (AMD EPYC).", "RPBE single points on r²SCAN's structures, in the DFT code, 4 runs (120 atoms): 28 to 33 s each on one H100."]}